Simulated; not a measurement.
{"formula": "EuTa6O16", "space_group": "Amm2", "property": "magnetic ground state among collinear orders", "method": {"name": "r²SCAN", "program": "dft", "known_error": "On compounds whose moments are Eu's in our tests, it told rightly whether a magnet has a net moment or is an antiferromagnet in 40 of 65, gave a net moment to 25 of the 51 antiferromagnets, and gave moments to all 6 that have no magnetic order. Its competing phases and elements may have used any of our builds. Put on one zero, their energies agreed within 0.13 meV per atom in nine of ten, but about one magnetic run in fifty ended in another state."}, "notes": ["The moments are spins alone, and a site's is that within a sphere whose radius is about 0.4 of its atom's shortest bond.", "The values with spin–orbit coupling rest on a further run, with no atom moved and the spins started along c. All the others leave it out.", "The polarisation is averaged over about 0.1 eV.", "r²SCAN can make the volume of a compound of divalent Eu 5% too small.", "r²SCAN can choose the wrong magnetic order in a metal."], "caution": "Some of these results are doubtful; see the notes after them.", "values": {"magnetic_order": "ferromagnetic", "kind_of_order_is_decided_in_this_method": false, "net_moment_μB_per_formula_unit": 6.96, "magnetisation_T": 0.27, "site_moments_μB": {"Eu": 6.65}, "with_spin_orbit": {"sizes_of_spin_moments_μB": {"Eu": 6.6}, "net_spin_moment_μB_per_formula_unit": 6.88}, "without_it_on_the_same_k_points": {"sizes_of_spin_moments_μB": {"Eu": 6.65}, "net_spin_moment_μB_per_formula_unit": 6.96}, "list_of_orders": [{"order": "spins opposed in none of the Eu–Eu pairs at 3.87 Å and all at 9.01 Å", "energy_meV_per_magnetic_atom": -0.4}, {"order": "spins opposed in none of the Eu–Eu pairs at 3.87 Å and half at 9.01 Å", "energy_meV_per_magnetic_atom": -0.2}, {"order": "parallel spins", "energy_meV_per_magnetic_atom": 0}, {"order": "spins opposed in all of the Eu–Eu pairs at 3.87 Å and none at 9.01 Å", "energy_meV_per_magnetic_atom": 1.1}]}, "structure": {"cell": {"a": 3.868, "b": 10.317, "c": 14.783}, "sites": [["Eu", "2a", 0, 0, 0.0001], ["Ta", "2b", 0.5, 0, 0.1888], ["Ta", "2b", 0.5, 0, 0.4045], ["Ta", "4e", 0.5, 0.1839, 0.8392], ["Ta", "4e", 0.5, 0.1849, 0.5861], ["O", "2a", 0, 0, 0.1764], ["O", "2a", 0, 0, 0.3991], ["O", "2b", 0.5, 0, 0.5436], ["O", "2b", 0.5, 0, 0.8888], ["O", "4d", 0, 0.1708, 0.8611], ["O", "4d", 0, 0.1906, 0.5856], ["O", "4e", 0.5, 0.1244, 0.2894], ["O", "4e", 0.5, 0.1258, 0.084], ["O", "4e", 0.5, 0.1475, 0.7149], ["O", "4e", 0.5, 0.1921, 0.4463]], "relaxed_in": "r²SCAN", "starting_structure": "a guess, made by putting other elements into another crystal's structure, and relaxing or resizing it with learned potentials"}, "ground_state": {"method": "r²SCAN", "program": "dft", "energy_above_hull_meV_per_atom": 14}, "notes_on_the_results": {"notes": ["By their coarse meshes of k-points, the list's energies can be several meV off.", "The magnetic order is undecided, since the lowest states are too close to rank with confidence. One of them has opposed spins and no net moment, and the values are for another.", "No state is clearly lower than this one, of those found from 15 collinear starts. The list's distances and energies, per Eu, are from rougher runs with fewer k-points, on the structure relaxed from parallel spins. With the full k-points, and relaxed only where that promised a gain, the best other state lies 0.4 meV per Eu lower. That is so slight that parallel spins are shown by convention. The list leaves out further states, from +1.2 up.", "It isn't a half-metal: the minority spin has a gap of 2.96 eV, but the bands that touch have opposite spins. r²SCAN puts europium's filled 4f states too high, which often closes a gap, and then makes its magnetic order and spin polarisation unreliable. In that functional the crystal's electrons nearly fill whole bands, so the real one may well be a semiconductor.", "Spin–orbit coupling takes the ground state's density of states at the Fermi level from 0.19 to 0.45 per eV per atom."]}}